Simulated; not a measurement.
{"formula": "Mg2Rh5B4", "space_group": "Fmmm", "property": "orbital make-up of the electronic states", "method": {"name": "r²SCAN, with Löwdin's projections of the states", "program": "our DFT code", "known_error": "In our tests on 61 crystals, our DFT code and VASP agreed within 0.05 eV on a centre and 1 point on a share nine times in ten, but another choice of orbitals often changes a share by 10 to 60% of itself, and typically moves a centre by 0.1 eV, or by 0.3 for an early metal's d and 0.7 for a metal's p."}, "notes": ["Our DFT code projects the states on free atoms' orbitals, made orthogonal by Löwdin's method, and our own script averages over energy, so counts and shares are approximate.", "A shell's centre is the mean energy of the middle 80% of its filled states, over all its element's atoms, and its marks are the means around their 10% and 90% points. Its count includes its share of the bonds, so a formally empty shell has one too.", "Energies are from the Fermi level, and states are counted down to −12 eV, or −17 for B 2p. A shell may have gaps between its marks, so its centre is a mean and needn't be a level. Weight in a distant band can pull a mark far out, and the centre too.", "Densities of states are of both spins, and are converged to about 5%, except beside narrow peaks and in dips. Those at the Fermi level are averaged over about 0.1 eV, so beside a steep edge they take in its tail.", "The rest of the states lies in shells that aren't named, such as most elements' outer s, or in no orbital, as between the atoms. Most metals' empty p shells aren't projected on, so their neighbours' counts and shares take in part of that weight."], "values": {"filled_shells": {"Rh 4d": {"electrons_per_atom": 8.3, "centre_eV": -3.28, "lower_mark_eV": -6.3, "upper_mark_eV": -1.0}, "B 2p": {"electrons_per_atom": 2.4, "centre_eV": -4.16, "lower_mark_eV": -6.5, "upper_mark_eV": -0.9}}, "states_at_the_fermi_level_per_eV_per_atom": 0.38, "mean_states_per_eV_per_atom_in_ranges_from_the_fermi_level": {"−1.5 to 0 eV": 0.63, "−0.3 to 0 eV": 0.38, "0 to 0.3 eV": 0.22, "0 to 1.5 eV": 0.21}, "shares_at_the_fermi_level_percent": {"Rh 4d": 47, "B 2p": 37, "the rest": 15}, "states_at_the_fermi_level_per_eV_per_atom_of_its_element": {"Rh 4d": 0.4, "B 2p": 0.39}}, "structure": {"cell": {"a": 5.395, "b": 9.391, "c": 11.132}, "sites": [["Mg", "8i", 0, 0, 0.3641], ["Rh", "4a", 0, 0, 0], ["Rh", "8e", 0.25, 0.25, 0], ["Rh", "8f", 0.25, 0.25, 0.25], ["B", "16m", 0, 0.1554, 0.1338]], "relaxed_in": "r²SCAN", "starting_structure": "a guess, made by putting other elements into another crystal's structure, and relaxing or resizing it with learned potentials"}, "ground_state": {"method": "r²SCAN", "program": "our DFT code", "energy_above_hull_meV_per_atom": 62, "magnetic_order": "none"}, "notes_on_the_results": {"notes": ["Within 1.5 eV of the Fermi level the density of states, per eV and atom and averaged over about 0.1 eV, is highest (1.16) at −1.15 eV. Within 1.5 eV of the Fermi level it is lowest (0.065) at +0.45 eV."]}, "run_times": {"this_property": ["Our DFT code, r²SCAN single point with density of states (11 atoms, 8×8×8 k-mesh, 15×15×15 k-mesh for the density of states): 29 s on 16 vCPUs (AMD EPYC)."]}}